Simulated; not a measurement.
{"subject": "Diffusion of W along the Σ5 (001) twist boundary of Mo (bcc)", "series": ["Solutes and the host's own atoms diffusing along the Σ5 (001) twist boundary of Mo (bcc), in which the moving element changes", "Diffusion of W along grain boundaries of Mo (bcc), in which the boundary changes", "Diffusion of W along the Σ5 (001) twist boundary of metals, in which the host changes"], "method": "Plane-wave PAW r²SCAN, at a cutoff of 450 eV, with no spin–orbit coupling, zero-point energy, tunnelling or entropy. The periodic cell has 164 sites and one defect, 10.0 Å from its images. Its size is fixed, as are the atoms at its second boundary, 13.1 Å away. The perfect crystal's cell has 128 sites, and meshes that are about as dense. A learned potential proposed the defect's forms and the hops between them, some of several atoms at once, within about 4.5 Å of the boundary. An optimiser of ours then relaxed on r²SCAN's forces the forms that might be lowest, and the forms and saddles of the lowest routes, aiming at 0.03 eV/Å, on 4 k-points and with a Gaussian smearing of 0.25 eV. Those runs had no spin. It passed by those of the host's hops that the potential, corrected by the case's DFT results, put about 0.3 eV or more under their route's top. Hops in which atoms pass from site to site in a ring round the cell were left out. Each relaxed hop was traced from end to end, in steps that move no atom by more than about 1 Å, so a short one may have no points but its ends and its top. No frequencies were calculated. Each energy is a single point on 22 k-points, with a search for lower electronic states, extrapolated from a smearing of 0.15 eV. There the program solves a few k-points and interpolates to the rest, and the search's trials take a coarser mesh. The other methods are such single points on r²SCAN's deciding structures, on 22 k-points, scaled to their own volume of Mo: PBEsol (330 eV, lengths × 0.9932) and RPBE (330 eV, lengths × 1.008). Lengths, charges and moments are r²SCAN's. A route is a chain of hops that carries W on without end, at least partly along the named direction, and its migration barrier is its highest point over that defect's lowest form. A guest and its vacancy or extra atom travel together, within about half the cell's width, so routes on which they part are left out. Each activation energy counts from the lowest state in its own cell, so where the boundary binds the mover it can have a higher one than the crystal and still carry more. An activation energy adds the cost of forming that defect from the lowest state of W in the same cell, with the host's atoms taken from or given to the perfect crystal.", "known_errors": "In random cases without a gap, a second search, twice as hard and on another potential, changed the easiest direction's value by 0.03 eV on average (2% of the mean value), and by over 0.1 eV in 4 of 32, and the other direction's by 0.02 eV on average (1% of the mean value), and by over 0.1 eV in 3 of 32. In tests, mostly of metals' grain boundaries, a new search in a cell of about twice the area changed the easiest direction's value by 0.15 eV on average (8% of the mean value), and by over 0.1 eV in 7 of 12, and the other direction's by 0.13 eV on average (6% of the mean value), and by over 0.1 eV in 3 of 11. One ordered boundary or interface at 0 K isn't a real one, which is more disordered and has many routes.", "lab_check": "This sort missed its lab check, of activation energies in metals. Differences between guests in one metal were off by 0.41 eV, or 148% of their measured size. Differences between metals' self-diffusion were off by 0.50 eV, or 54% of their measured size. Most guests' measurements are of the triple product, which includes segregation, and were compared with the route's top over the guest in the perfect crystal. The median of three of our higher-energy boundaries stood for a polycrystal. Each was taken in its easiest direction, though a real polycrystal needs the harder ones too.", "clean_boundary": {"method": "r²SCAN", "crystal": "bcc", "sigma": 5, "disorientation_deg": 36.87, "energy_J_m2": 2.285, "excess_volume_A": 0.18, "work_of_separation_J_m2": 4.71, "roomiest_hole_radius_A": 2.09, "roomiest_hole_radius_in_the_bulk_A": 1.76, "repeat_in_coincidence_cells": 1, "found_by": "A search of 1,030 trials on interatomic potentials, ranked by the learned PET-MAD, varied the grains' slide, the boundary's number of atoms and its repeat, at the crystal's composition. r²SCAN relaxed the lowest candidates, and this is the lowest of those that ended soundly, or the simplest that ties with it. Another form lies within 3% of its energy."}, "in_the_perfect_crystal": [{"defect": "W on a site", "searched": {"PET-MAD": {"starts": 5, "forms": 1}, "r²SCAN": {"forms": 1}}, "forms": [{"form": "A", "W": {"neighbours_A": {"Mo": [2.73, 2.73, 2.73, 2.73, 2.73, 2.73, 2.73, 2.73, 3.15, 3.15, 3.15, 3.15, 3.15, 3.15]}, "next_atom_beyond_those_A": 4.46, "Voronoi_volume_A3": 15.7, "from_the_nearest_Mo_site_A": 0.0, "Bader_charge_e": -0.18}, "over_the_lowest_form_eV": {"r²SCAN": 0.0}}], "lowest_form_over_the_lowest_state_of_W_here_eV": {"r²SCAN": 0.0, "PBEsol": 0.0, "RPBE": 0.0}}, {"defect": "W in place of Mo, with one Mo vacancy", "searched": {"PET-MAD": {"starts": 25, "forms": 6, "paths": 16}, "r²SCAN": {"forms": 6, "paths": 1}}, "forms": [{"form": "A", "W": {"neighbours_A": {"Mo": [2.71, 2.71, 2.71, 2.71, 2.75, 2.75, 2.75, 2.75, 3.14, 3.14, 3.14, 3.14, 3.18]}, "next_atom_beyond_those_A": 4.41, "Voronoi_volume_A3": 15.9, "from_the_nearest_Mo_site_A": 0.03, "Bader_charge_e": -0.25}, "emptiest_Mo_site_before_it_was_emptied": {"neighbours_A": {"Mo": [2.73, 2.73, 2.73, 2.73, 2.73, 2.73, 2.73, 2.73, 3.15, 3.15, 3.15, 3.15, 3.15, 3.15]}, "next_atom_beyond_those_A": 4.46, "Voronoi_volume_A3": 15.6}, "nearest_atom_to_that_site_now_A": 2.71, "W_to_that_A": 3.12, "over_the_lowest_form_eV": {"r²SCAN": 0.0}}, {"form": "B", "W": {"neighbours_A": {"Mo": [2.7, 2.71, 2.71, 2.73, 2.73, 2.73, 2.73, 3.12, 3.13, 3.13, 3.16, 3.16, 3.16]}, "next_atom_beyond_those_A": 4.43, "Voronoi_volume_A3": 17.1, "from_the_nearest_Mo_site_A": 0.02, "Bader_charge_e": -0.12}, "emptiest_Mo_site_before_it_was_emptied": {"neighbours_A": {"Mo": [2.73, 2.73, 2.73, 2.73, 2.73, 2.73, 2.73, 2.73, 3.15, 3.15, 3.15, 3.15, 3.15, 3.15]}, "next_atom_beyond_those_A": 4.46, "Voronoi_volume_A3": 15.6}, "nearest_atom_to_that_site_now_A": 2.7, "W_to_that_A": 2.71, "over_the_lowest_form_eV": {"r²SCAN": 0.05}}], "lowest_form_over_the_lowest_state_of_W_here_eV": {"r²SCAN": 3.06, "PBEsol": 2.97, "RPBE": 2.76}, "main_hops": [{"hop": 1, "between_forms": ["B", "B"], "atoms_that_move_A": [["W", 2.69]], "W_at_the_top": {"neighbours_A": {"Mo": [2.67, 2.67, 2.67, 2.67, 2.67, 2.67]}, "next_atom_beyond_those_A": 3.37, "Voronoi_volume_A3": 19.4, "Bader_charge_e": -0.01}, "top_over_its_two_ends_eV": {"r²SCAN": [1.6, 1.6]}, "top_over_the_lowest_form_eV": {"r²SCAN": 1.65}}], "lowest_route_in_any_direction": {"hops_in_a_repeat": 5, "repeat_A": 2.74, "highest_hop": 1, "migration_barrier_eV": {"r²SCAN": 1.65, "PBEsol": 1.5, "RPBE": 1.45}}}, {"defect": "W as an interstitial, or on a site beside an interstitial Mo atom", "not_calculated": "The learned potential put this defect's forms, and any routes that it found, over 1 eV above another's."}], "at_the_boundary": [{"defect": "W on a site", "searched": {"PET-OMAD": {"starts": 30, "forms": 14}, "r²SCAN": {"forms": 12}}, "forms": [{"form": "A", "W": {"height_A": 3.39, "neighbours_A": {"Mo": [2.69, 2.7, 2.7, 2.72, 2.76, 2.76, 2.82, 2.91, 3.01, 3.08, 3.12, 3.15, 3.16, 3.19]}, "next_atom_beyond_those_A": 4.18, "Voronoi_volume_A3": 15.8, "from_the_nearest_Mo_site_A": 0.0, "Bader_charge_e": -0.16}, "over_the_lowest_form_eV": {"r²SCAN": 0.0}}, {"form": "B", "W": {"height_A": 3.41, "neighbours_A": {"Mo": [2.64, 2.64, 2.7, 2.7, 2.73, 2.74, 2.78, 2.78, 3.13, 3.15, 3.15, 3.16, 3.16]}, "next_atom_beyond_those_A": 4.04, "Voronoi_volume_A3": 15.6, "from_the_nearest_Mo_site_A": 0.0, "Bader_charge_e": -0.17}, "over_the_lowest_form_eV": {"r²SCAN": 0.01}}, {"form": "C", "W": {"height_A": 3.42, "neighbours_A": {"Mo": [2.61, 2.67, 2.69, 2.69, 2.72, 2.73, 2.74, 2.74]}, "next_atom_beyond_those_A": 3.12, "Voronoi_volume_A3": 15.4, "from_the_nearest_Mo_site_A": 0.01, "Bader_charge_e": -0.18}, "over_the_lowest_form_eV": {"r²SCAN": 0.03}}], "lowest_form_over_the_lowest_state_of_W_here_eV": {"r²SCAN": 0.0, "PBEsol": 0.0, "RPBE": 0.0}}, {"defect": "W in place of Mo, with one Mo vacancy", "searched": {"PET-OMAD": {"starts": 292, "forms": 317, "paths": 529}, "r²SCAN": {"forms": 38, "paths": 13, "further_tops_looked_at": 8}}, "forms": [{"form": "A", "W": {"height_A": 3.39, "neighbours_A": {"Mo": [2.71, 2.71, 2.72, 2.73, 2.74, 2.74, 2.75, 2.79, 3.06, 3.13, 3.14, 3.14, 3.15, 3.16]}, "next_atom_beyond_those_A": 4.32, "Voronoi_volume_A3": 15.6, "from_the_nearest_Mo_site_A": 0.04, "Bader_charge_e": -0.15}, "emptiest_Mo_site_before_it_was_emptied": {"height_A": 1.95, "neighbours_A": {"Mo": [2.66, 2.66, 2.67, 2.67, 2.68, 2.68, 2.78, 2.78, 3.05, 3.07, 3.08, 3.26, 3.26]}, "next_atom_beyond_those_A": 4.14, "Voronoi_volume_A3": 15.3}, "nearest_atom_to_that_site_now_A": 1.59, "W_to_that_A": 7.14, "host_atoms_well_off_their_sites": 4, "over_the_lowest_form_eV": {"r²SCAN": 0.0}}, {"form": "B", "W": {"height_A": 0.37, "neighbours_A": {"Mo": [2.49, 2.58, 2.6, 2.64, 2.71, 2.85, 2.85, 3.03, 3.09, 3.11, 3.14, 3.29]}, "next_atom_beyond_those_A": 4.02, "Voronoi_volume_A3": 15.9, "from_the_nearest_Mo_site_A": 0.11, "Bader_charge_e": -0.25}, "emptiest_Mo_site_before_it_was_emptied": {"height_A": 0.39, "neighbours_A": {"Mo": [2.51, 2.57, 2.65, 2.66, 2.74, 2.78, 2.9, 2.93, 3.02, 3.02, 3.22, 3.24]}, "next_atom_beyond_those_A": 4.04, "Voronoi_volume_A3": 15.8}, "nearest_atom_to_that_site_now_A": 1.52, "W_to_that_A": 4.52, "host_atoms_well_off_their_sites": 1, "over_the_lowest_form_eV": {"r²SCAN": 0.21}}, {"form": "C", "W": {"height_A": 0.29, "neighbours_A": {"Mo": [2.56, 2.57, 2.66, 2.67, 2.68, 2.69, 3.09, 3.1, 3.11, 3.28, 3.29]}, "next_atom_beyond_those_A": 3.98, "Voronoi_volume_A3": 17.4, "from_the_nearest_Mo_site_A": 1.51, "Bader_charge_e": -0.13}, "emptiest_Mo_site_before_it_was_emptied": {"height_A": 0.39, "neighbours_A": {"Mo": [2.51, 2.57, 2.65, 2.66, 2.74, 2.78, 2.9, 2.93, 3.02, 3.02, 3.22, 3.24]}, "next_atom_beyond_those_A": 4.04, "Voronoi_volume_A3": 15.8}, "nearest_atom_to_that_site_now_A": 1.54, "W_to_that_A": 1.54, "over_the_lowest_form_eV": {"r²SCAN": 0.22}}, {"form": "D", "W": {"height_A": 1.87, "neighbours_A": {"Mo": [2.54, 2.59, 2.65, 2.74, 2.79, 2.87, 2.88, 3.01, 3.06, 3.08, 3.09]}, "next_atom_beyond_those_A": 3.23, "Voronoi_volume_A3": 16.3, "from_the_nearest_Mo_site_A": 0.07, "Bader_charge_e": -0.21}, "emptiest_Mo_site_before_it_was_emptied": {"height_A": 0.39, "neighbours_A": {"Mo": [2.52, 2.56, 2.65, 2.67, 2.74, 2.78, 2.9, 2.93, 3.02, 3.02, 3.23, 3.24]}, "next_atom_beyond_those_A": 4.04, "Voronoi_volume_A3": 15.8}, "nearest_atom_to_that_site_now_A": 2.17, "W_to_that_A": 4.34, "over_the_lowest_form_eV": {"r²SCAN": 0.39}}, {"form": "E", "W": {"height_A": 1.73, "neighbours_A": {"Mo": [2.62, 2.72, 2.72, 2.75, 2.77, 2.79, 2.97, 3.0, 3.12, 3.14, 3.16, 3.19, 3.44]}, "next_atom_beyond_those_A": 3.96, "Voronoi_volume_A3": 17.3, "from_the_nearest_Mo_site_A": 0.22, "Bader_charge_e": -0.12}, "emptiest_Mo_site_before_it_was_emptied": {"height_A": 1.95, "neighbours_A": {"Mo": [2.66, 2.66, 2.67, 2.67, 2.68, 2.68, 2.78, 2.78, 3.05, 3.07, 3.08, 3.26, 3.26]}, "next_atom_beyond_those_A": 4.14, "Voronoi_volume_A3": 15.3}, "nearest_atom_to_that_site_now_A": 1.81, "W_to_that_A": 3.99, "host_atoms_well_off_their_sites": 2, "over_the_lowest_form_eV": {"r²SCAN": 0.94}}], "lowest_form_over_the_lowest_state_of_W_here_eV": {"r²SCAN": 1.36, "PBEsol": 1.45, "RPBE": 1.32}, "main_hops": [{"hop": 1, "between_forms": ["B", "C"], "atoms_that_move_A": [["Mo", 2.22], ["W", 1.57], ["Mo", 1.55]], "W_at_the_top": {"height_A": 0.3, "neighbours_A": {"Mo": [2.53, 2.56, 2.57, 2.72, 2.83, 2.9, 2.95, 3.03, 3.08, 3.09, 3.21, 3.3]}, "next_atom_beyond_those_A": 3.9, "Voronoi_volume_A3": 16.7, "Bader_charge_e": -0.2}, "top_over_its_two_ends_eV": {"r²SCAN": [0.96, 0.94]}, "top_over_the_lowest_form_eV": {"r²SCAN": 1.17}}, {"hop": 2, "between_forms": ["one that isn't listed", "one that isn't listed"], "atoms_that_move_A": [["Mo", 2.26], ["Mo", 1.55]], "Mo_at_the_top": {"height_A": 0.03, "neighbours_A": {"Mo": [2.42, 2.42, 2.6, 2.63]}, "next_atom_beyond_those_A": 2.96, "Voronoi_volume_A3": 18.2, "Bader_charge_e": -0.04}, "top_over_the_lowest_form_eV": {"r²SCAN": 1.21}}, {"hop": 3, "between_forms": ["one that isn't listed", "one that isn't listed"], "atoms_that_move_A": [["Mo", 1.75], ["Mo", 1.0]], "Mo_at_the_top": {"height_A": 1.21, "neighbours_A": {"Mo": [2.5, 2.53, 2.7, 2.7, 2.85, 3.09, 3.1], "W": [2.93]}, "next_atom_beyond_those_A": 3.27, "Voronoi_volume_A3": 18.3, "Bader_charge_e": 0.06}, "top_over_the_lowest_form_eV": {"r²SCAN": 1.22}}, {"hop": 4, "between_forms": ["one that isn't listed", "one that isn't listed"], "atoms_that_move_A": [["Mo", 1.71], ["Mo", 0.97]], "Mo_at_the_top": {"height_A": 1.21, "neighbours_A": {"Mo": [2.51, 2.54, 2.68, 2.68, 2.84, 2.91, 3.1, 3.1]}, "next_atom_beyond_those_A": 3.28, "Voronoi_volume_A3": 18.2, "Bader_charge_e": 0.05}, "top_over_the_lowest_form_eV": {"r²SCAN": 1.23}}, {"hop": 5, "between_forms": ["E", "D"], "atoms_that_move_A": [["Mo", 1.71], ["Mo", 0.97]], "Mo_at_the_top": {"height_A": 1.21, "neighbours_A": {"Mo": [2.51, 2.55, 2.68, 2.68, 2.84, 2.92, 3.1, 3.1]}, "next_atom_beyond_those_A": 3.28, "Voronoi_volume_A3": 18.2, "Bader_charge_e": 0.05}, "top_over_its_two_ends_eV": {"r²SCAN": [0.29, 0.84]}, "top_over_the_lowest_form_eV": {"r²SCAN": 1.23}}], "lowest_route_along_[310]": {"hops_in_a_repeat": 24, "repeat_A": {"[310]": 4.98, "[-130]": 4.98}, "highest_hop": 5, "migration_barrier_eV": {"r²SCAN": 1.23, "PBEsol": 1.19, "RPBE": 1.12}}, "lowest_route_along_[-130]": {"hops_in_a_repeat": 24, "repeat_A": {"[310]": 4.98, "[-130]": 4.98}, "highest_hop": 5, "migration_barrier_eV": {"r²SCAN": 1.23, "PBEsol": 1.19, "RPBE": 1.12}}}, {"defect": "W as an interstitial, or on a site beside an interstitial Mo atom", "searched": {"PET-OMAD": {"starts": 261, "forms": 125, "paths": 819}, "r²SCAN": {"forms": 45, "paths": 24, "further_tops_looked_at": 23}}, "forms": [{"form": "A", "W": {"height_A": 3.51, "neighbours_A": {"Mo": [2.66, 2.7, 2.71, 2.71, 2.72, 2.73, 2.76, 2.82, 2.93, 3.09, 3.14, 3.14, 3.19, 3.2]}, "next_atom_beyond_those_A": 4.38, "Voronoi_volume_A3": 15.4, "from_the_nearest_Mo_site_A": 0.12, "Bader_charge_e": -0.15}, "Mo_atom_farthest_off_a_site": {"height_A": 0.65, "neighbours_A": {"Mo": [2.36, 2.42, 2.47, 2.55, 2.74, 2.75, 2.93, 2.94, 2.98, 3.03]}, "next_atom_beyond_those_A": 3.42, "Voronoi_volume_A3": 14.5, "from_the_nearest_Mo_site_A": 1.18}, "W_to_that_A": 4.4, "host_atoms_well_off_their_sites": 2, "over_the_lowest_form_eV": {"r²SCAN": 0.0}}, {"form": "B", "W": {"height_A": 3.41, "neighbours_A": {"Mo": [2.69, 2.69, 2.71, 2.71, 2.76, 2.78, 2.84, 2.94, 3.0, 3.07, 3.11, 3.14, 3.16, 3.19]}, "next_atom_beyond_those_A": 4.15, "Voronoi_volume_A3": 15.9, "from_the_nearest_Mo_site_A": 0.05, "Bader_charge_e": -0.16}, "Mo_atom_farthest_off_a_site": {"height_A": 0.65, "neighbours_A": {"Mo": [2.36, 2.42, 2.47, 2.55, 2.74, 2.75, 2.93, 2.93, 2.98, 3.03]}, "next_atom_beyond_those_A": 3.43, "Voronoi_volume_A3": 14.5, "from_the_nearest_Mo_site_A": 1.19}, "W_to_that_A": 5.98, "host_atoms_well_off_their_sites": 2, "over_the_lowest_form_eV": {"r²SCAN": 0.01}}, {"form": "C", "W": {"height_A": 1.95, "neighbours_A": {"Mo": [2.67, 2.7, 2.71, 2.72, 2.73, 2.75, 2.78, 2.87, 3.02, 3.07, 3.11, 3.18, 3.22, 3.23]}, "next_atom_beyond_those_A": 4.33, "Voronoi_volume_A3": 15.8, "from_the_nearest_Mo_site_A": 0.07, "Bader_charge_e": -0.15}, "Mo_atom_farthest_off_a_site": {"height_A": 0.65, "neighbours_A": {"Mo": [2.36, 2.42, 2.46, 2.56, 2.75, 2.75, 2.93, 2.93, 2.98], "W": [3.02]}, "next_atom_beyond_those_A": 3.44, "Voronoi_volume_A3": 14.5, "from_the_nearest_Mo_site_A": 1.18}, "W_to_that_A": 3.02, "host_atoms_well_off_their_sites": 2, "over_the_lowest_form_eV": {"r²SCAN": 0.03}}, {"form": "D", "W": {"height_A": 0.63, "neighbours_A": {"Mo": [2.39, 2.45, 2.5, 2.55, 2.72, 2.74, 2.94, 2.95, 2.99, 3.01]}, "next_atom_beyond_those_A": 3.35, "Voronoi_volume_A3": 14.7, "from_the_nearest_Mo_site_A": 1.15, "Bader_charge_e": -0.27}, "Mo_atom_farthest_off_a_site": {"height_A": 0.68, "neighbours_A": {"W": [2.39], "Mo": [2.4, 2.46, 2.55, 2.75, 2.76, 2.92, 2.92, 2.96, 3.05]}, "next_atom_beyond_those_A": 3.47, "Voronoi_volume_A3": 14.5, "from_the_nearest_Mo_site_A": 1.24}, "W_to_that_A": 2.39, "host_atoms_well_off_their_sites": 1, "over_the_lowest_form_eV": {"r²SCAN": 0.25}}, {"form": "E", "W": {"height_A": 0.63, "neighbours_A": {"Mo": [2.39, 2.45, 2.49, 2.56, 2.73, 2.74, 2.93, 2.94, 2.98, 3.02]}, "next_atom_beyond_those_A": 3.38, "Voronoi_volume_A3": 14.7, "from_the_nearest_Mo_site_A": 1.16, "Bader_charge_e": -0.27}, "Mo_atom_farthest_off_a_site": {"height_A": 0.67, "neighbours_A": {"W": [2.39], "Mo": [2.4, 2.47, 2.53, 2.74, 2.75, 2.92, 2.94, 2.96, 3.06]}, "next_atom_beyond_those_A": 3.43, "Voronoi_volume_A3": 14.5, "from_the_nearest_Mo_site_A": 1.23}, "W_to_that_A": 2.39, "host_atoms_well_off_their_sites": 1, "over_the_lowest_form_eV": {"r²SCAN": 0.29}}, {"form": "F", "W": {"height_A": 0.19, "neighbours_A": {"Mo": [2.69, 2.7, 2.79, 2.85, 2.9, 2.96, 3.0, 3.04, 3.06, 3.1, 3.1, 3.29, 3.33]}, "next_atom_beyond_those_A": 3.37, "Voronoi_volume_A3": 18.0, "from_the_nearest_Mo_site_A": 0.3, "Bader_charge_e": 0.01}, "Mo_atom_farthest_off_a_site": {"height_A": 0.66, "neighbours_A": {"Mo": [2.43, 2.43, 2.58, 2.59, 2.61, 2.62]}, "next_atom_beyond_those_A": 2.92, "Voronoi_volume_A3": 14.9, "from_the_nearest_Mo_site_A": 1.72}, "W_to_that_A": 3.37, "host_atoms_well_off_their_sites": 1, "over_the_lowest_form_eV": {"r²SCAN": 0.57}}, {"form": "G", "W": {"height_A": 0.01, "neighbours_A": {"Mo": [2.64, 2.68, 2.8, 2.85, 2.87, 2.9, 2.91, 2.93, 2.98, 3.04, 3.29, 3.33]}, "next_atom_beyond_those_A": 3.4, "Voronoi_volume_A3": 17.4, "from_the_nearest_Mo_site_A": 0.06, "Bader_charge_e": -0.01}, "Mo_atom_farthest_off_a_site": {"height_A": 1.36, "neighbours_A": {"Mo": [2.37, 2.44, 2.51, 2.55, 2.64, 2.73]}, "next_atom_beyond_those_A": 3.04, "Voronoi_volume_A3": 15.7, "from_the_nearest_Mo_site_A": 1.67}, "W_to_that_A": 4.41, "host_atoms_well_off_their_sites": 3, "over_the_lowest_form_eV": {"r²SCAN": 1.01}}], "lowest_form_over_the_lowest_state_of_W_here_eV": {"r²SCAN": 2.03, "PBEsol": 2.05, "RPBE": 1.9}, "main_hops": [{"hop": 1, "between_forms": ["D", "E"], "atoms_that_move_A": [["W", 1.92], ["Mo", 1.05], ["Mo", 1.05]], "W_at_the_top": {"height_A": 0.92, "neighbours_A": {"Mo": [2.41, 2.41, 2.62, 2.62, 2.64, 2.64]}, "next_atom_beyond_those_A": 2.94, "Voronoi_volume_A3": 14.9, "Bader_charge_e": -0.23}, "top_over_its_two_ends_eV": {"r²SCAN": [0.35, 0.31]}, "top_over_the_lowest_form_eV": {"r²SCAN": 0.6}}, {"hop": 2, "between_forms": ["one that isn't listed", "one that isn't listed"], "atoms_that_move_A": [["Mo", 1.4], ["Mo", 1.04]], "Mo_at_the_top": {"height_A": 1.28, "neighbours_A": {"Mo": [2.57, 2.6, 2.61, 2.63, 2.74, 2.85, 3.07, 3.11, 3.14, 3.31, 3.33, 3.34], "W": [3.02]}, "next_atom_beyond_those_A": 3.86, "Voronoi_volume_A3": 17.0, "Bader_charge_e": 0.09}, "top_over_the_lowest_form_eV": {"r²SCAN": 1.17}}, {"hop": 3, "between_forms": ["one that isn't listed", "one that isn't listed"], "atoms_that_move_A": [["Mo", 1.34], ["Mo", 1.2]], "Mo_at_the_top": {"height_A": 1.28, "neighbours_A": {"Mo": [2.57, 2.6, 2.6, 2.62, 2.75, 2.85, 3.08, 3.11, 3.15, 3.31, 3.33, 3.35], "W": [3.02]}, "next_atom_beyond_those_A": 3.84, "Voronoi_volume_A3": 17.0, "Bader_charge_e": 0.1}, "top_over_the_lowest_form_eV": {"r²SCAN": 1.18}}, {"hop": 4, "between_forms": ["F", "G"], "atoms_that_move_A": [["Mo", 1.46], ["Mo", 1.13], ["Mo", 1.05]], "Mo_at_the_top": {"height_A": 1.27, "neighbours_A": {"Mo": [2.56, 2.59, 2.6, 2.64, 2.73, 2.85, 3.03, 3.07, 3.11, 3.13]}, "next_atom_beyond_those_A": 3.29, "Voronoi_volume_A3": 16.9, "Bader_charge_e": 0.08}, "top_over_its_two_ends_eV": {"r²SCAN": [0.63, 0.19]}, "top_over_the_lowest_form_eV": {"r²SCAN": 1.2}}, {"hop": 5, "between_forms": ["one that isn't listed", "one that isn't listed"], "atoms_that_move_A": [["Mo", 1.34], ["Mo", 1.21]], "Mo_at_the_top": {"height_A": 1.28, "neighbours_A": {"Mo": [2.57, 2.59, 2.6, 2.63, 2.74, 2.84, 3.04, 3.07, 3.12, 3.15, 3.3, 3.33, 3.35]}, "next_atom_beyond_those_A": 3.85, "Voronoi_volume_A3": 17.0, "Bader_charge_e": 0.08}, "top_over_the_lowest_form_eV": {"r²SCAN": 1.2}}], "lowest_route_along_[310]": {"hops_in_a_repeat": 28, "repeat_A": {"[310]": 4.98, "[-130]": 4.98}, "highest_hop": 5, "migration_barrier_eV": {"r²SCAN": 1.2, "PBEsol": 1.21, "RPBE": 1.13}}, "lowest_route_along_[-130]": {"hops_in_a_repeat": 28, "repeat_A": {"[310]": 4.98, "[-130]": 4.98}, "highest_hop": 5, "migration_barrier_eV": {"r²SCAN": 1.2, "PBEsol": 1.21, "RPBE": 1.13}}}], "result": {"in the perfect crystal": {"carried_in_r²SCAN_by": "W in place of Mo, with one Mo vacancy", "activation_energy_eV": {"r²SCAN": 4.71, "PBEsol": 4.47, "RPBE": 4.21}}, "along [310]": {"carried_in_r²SCAN_by": "W in place of Mo, with one Mo vacancy", "activation_energy_eV": {"r²SCAN": 2.6, "PBEsol": 2.64, "RPBE": 2.44}}, "along [-130]": {"carried_in_r²SCAN_by": "W in place of Mo, with one Mo vacancy", "activation_energy_eV": {"r²SCAN": 2.6, "PBEsol": 2.64, "RPBE": 2.44}}, "segregation_energy_eV_negative_if_bound": {"r²SCAN": 0.03, "PBEsol": 0.03, "RPBE": 0.03}, "easiest_top_over_the_lowest_state_in_the_perfect_crystal_eV": {"r²SCAN": 2.63, "PBEsol": 2.67, "RPBE": 2.47}, "easiest_direction_less_the_perfect_crystal_eV": {"r²SCAN": -2.12, "PBEsol": -1.83, "RPBE": -1.77}, "agreement": "The methods agree on the sign. In r²SCAN, PBEsol and RPBE the activation energy is lower along the boundary. They span 0.35 eV, or 17% of the largest.", "with_the_segregation_energy_counted": {"about": "That difference plus the segregation energy is the change in the activation energy of the flux of W, while it's dilute and in equilibrium with the perfect crystal. A strongly bound one soon fills its sites, and then gains less.", "easiest_direction_less_the_perfect_crystal_eV": {"r²SCAN": -2.09, "PBEsol": -1.8, "RPBE": -1.74}, "agreement": "The methods agree on the sign. In r²SCAN, PBEsol and RPBE that flux has a lower activation energy along the boundary. They span 0.35 eV, or 17% of the largest."}, "log10_rates": {"about": "The common logarithm of (kT/h) exp(−E/kT), per second, with that activation energy as E. The prefactor is assumed, and entropies and correlation are left out, so it may be off by a few powers of ten.", "at_100_C": {"easiest direction": {"r²SCAN": -22.2, "PBEsol": -22.8, "RPBE": -20.1, "spread": 2.7}, "perfect crystal": {"r²SCAN": -50.7, "PBEsol": -47.5, "RPBE": -44.0, "spread": 6.7}}, "at_400_C": {"easiest direction": {"r²SCAN": -6.3, "PBEsol": -6.6, "RPBE": -5.1, "spread": 1.5}, "perfect crystal": {"r²SCAN": -22.1, "PBEsol": -20.3, "RPBE": -18.4, "spread": 3.7}}}}, "structures": {"of": "W in place of Mo, with one Mo vacancy, at the boundary, relaxed in r²SCAN", "cell_A": [[9.9636, 0.0, 0.0], [0.0, 9.9636, 0.0], [-1.9842, 1.9842, 26.1971]], "boundary_at_z_A": 13.1, "symbols": "Mo Mo Mo Mo Mo Mo Mo Mo Mo Mo Mo Mo Mo Mo Mo Mo Mo Mo Mo Mo Mo Mo Mo Mo Mo Mo Mo Mo Mo Mo Mo Mo Mo Mo Mo Mo Mo Mo Mo Mo Mo Mo Mo Mo Mo Mo Mo Mo Mo Mo Mo Mo Mo Mo Mo Mo Mo Mo Mo Mo Mo Mo Mo Mo Mo Mo Mo Mo Mo Mo Mo Mo Mo Mo Mo Mo Mo Mo Mo Mo Mo Mo Mo Mo Mo Mo Mo Mo Mo Mo Mo Mo Mo Mo Mo Mo Mo Mo Mo Mo Mo Mo Mo Mo Mo Mo Mo Mo Mo Mo Mo Mo Mo Mo Mo Mo Mo Mo Mo Mo Mo Mo Mo Mo Mo Mo Mo Mo Mo Mo Mo Mo Mo Mo Mo Mo Mo Mo Mo Mo Mo Mo Mo Mo Mo Mo Mo Mo Mo Mo Mo Mo Mo Mo Mo Mo Mo Mo Mo Mo Mo Mo W", "lowest_form_A": [[8.54, 0.08, 0.0], [5.4, 1.92, 0.0], [1.43, -0.25, 0.39], [2.55, 2.24, 0.39], [3.64, 0.35, 1.73], [5.33, -3.34, 1.73], [6.58, -0.43, 1.92], [7.37, 2.43, 1.92], [4.48, 3.49, 1.95], [4.99, 2.98, 24.25], [3.92, 5.87, 24.27], [6.05, 0.1, 24.27], [3.14, -1.15, 24.47], [1.84, 2.14, 24.47], [3.74, 1.05, 25.81], [1.25, -0.07, 25.81], [13.52, 5.06, 0.0], [10.38, 6.9, 0.0], [6.41, 4.73, 0.39], [7.53, 7.23, 0.39], [8.62, 5.33, 1.73], [10.31, 1.65, 1.73], [11.56, 4.55, 1.92], [12.35, 7.41, 1.92], [9.46, 8.47, 1.95], [9.97, 7.96, 24.25], [8.91, 10.85, 24.27], [11.03, 5.08, 24.27], [8.13, 3.83, 24.47], [6.83, 7.12, 24.47], [8.72, 6.03, 25.81], [6.23, 4.91, 25.81], [6.02, 4.98, 22.8], [8.93, 5.97, 22.79], [4.99, 7.96, 22.77], [7.98, 8.94, 22.78], [6.98, 2.0, 22.77], [3.0, -1.01, 21.23], [6.97, 6.97, 21.23], [8.98, 10.95, 21.19], [5.99, -0.0, 21.19], [9.96, 7.96, 21.18], [5.99, 4.97, 19.64], [4.99, -2.0, 19.61], [8.96, 5.97, 19.61], [7.98, 8.96, 19.64], [6.98, 1.99, 19.61], [7.97, 3.98, 18.03], [6.96, 6.96, 18.06], [4.0, 5.97, 18.08], [6.0, -0.01, 18.03], [9.95, 7.97, 18.02], [6.01, 4.93, 16.48], [4.91, -1.92, 16.4], [7.97, 8.96, 16.55], [8.98, 5.97, 16.42], [6.97, 2.0, 16.41], [7.98, 3.98, 14.78], [4.09, 5.99, 15.06], [6.86, 6.88, 14.99], [9.6, 8.02, 14.74], [6.35, -0.06, 14.73], [10.31, 6.35, 12.82], [6.13, 4.88, 13.2], [4.78, -1.86, 13.05], [8.36, 10.4, 12.76], [7.58, 7.54, 12.76], [6.45, -0.5, 11.29], [9.49, 8.46, 11.29], [8.42, 5.41, 11.34], [7.52, 2.56, 11.34], [5.46, 6.46, 11.2], [7.49, 7.47, 9.7], [10.45, 6.46, 9.73], [4.48, -1.5, 9.77], [6.48, 4.49, 9.75], [9.47, 8.46, 8.15], [6.47, -0.5, 8.15], [7.47, 2.49, 8.16], [8.47, 5.48, 8.16], [5.48, 6.48, 8.13], [8.47, 0.5, 6.57], [10.46, 6.48, 6.57], [7.47, 7.47, 6.56], [4.48, -1.5, 6.58], [6.48, 4.49, 6.57], [9.47, 8.47, 5.01], [6.48, -0.5, 5.0], [12.45, 7.47, 5.01], [8.47, 5.47, 4.97], [5.48, -3.48, 4.96], [8.49, 0.5, 3.43], [10.44, 6.48, 3.43], [9.46, 3.49, 3.42], [7.47, 7.43, 3.41], [6.48, 4.52, 3.4], [1.04, -0.0, 22.78], [3.95, 0.98, 22.8], [0.0, 2.98, 22.78], [3.0, 3.96, 22.78], [11.96, 6.99, 22.78], [7.98, 3.97, 21.23], [1.99, 1.99, 21.24], [3.99, 5.97, 21.2], [10.96, 4.98, 21.2], [4.99, 2.98, 21.19], [1.0, -0.01, 19.62], [9.96, 2.99, 19.64], [3.99, 0.99, 19.66], [2.99, 3.98, 19.64], [11.96, 6.98, 19.65], [2.99, -1.0, 18.06], [1.98, 1.99, 18.09], [-0.97, 1.0, 18.05], [10.96, 4.97, 18.06], [4.99, 2.99, 18.05], [1.08, -0.09, 16.4], [9.94, 3.04, 16.47], [2.99, 3.98, 16.52], [4.04, 1.03, 16.59], [11.9, 6.93, 16.58], [12.3, 7.79, 14.18], [-0.87, 1.09, 14.98], [1.9, 1.98, 15.06], [4.83, 2.96, 14.82], [11.12, 5.01, 14.82], [3.64, 0.17, 14.19], [5.63, 1.61, 12.82], [1.21, -0.16, 13.04], [9.82, 3.08, 13.2], [3.32, 5.37, 12.78], [2.66, 2.59, 12.78], [11.42, 4.48, 11.28], [4.53, 3.48, 11.28], [3.5, 0.46, 11.37], [2.48, -2.46, 11.37], [0.53, 1.5, 11.21], [13.42, 5.48, 9.7], [2.52, 2.49, 9.7], [5.49, 1.5, 9.72], [9.47, 3.48, 9.75], [1.49, -0.5, 9.77], [4.49, 3.48, 8.15], [11.45, 4.48, 8.15], [2.49, -2.49, 8.18], [3.49, 0.49, 8.17], [0.5, 1.49, 8.13], [13.45, 5.48, 6.57], [5.47, 1.49, 6.57], [2.49, 2.48, 6.56], [9.47, 3.49, 6.57], [1.5, -0.5, 6.58], [4.48, 3.49, 5.01], [11.46, 4.48, 5.01], [7.47, 2.49, 5.01], [3.49, 0.49, 4.97], [10.46, 1.5, 4.96], [13.47, 5.48, 3.42], [5.46, 1.5, 3.42], [4.48, -1.49, 3.42], [2.48, 2.45, 3.41], [1.5, -0.46, 3.41], [8.45, 0.5, 9.71]], "top_of_the_easiest_route_A": [[8.54, 0.08, 0.0], [5.4, 1.92, 0.0], [1.43, -0.25, 0.39], [2.55, 2.24, 0.39], [3.64, 0.35, 1.73], [5.33, -3.34, 1.73], [6.58, -0.43, 1.92], [7.37, 2.43, 1.92], [4.48, 3.49, 1.95], [4.99, 2.98, 24.25], [3.92, 5.87, 24.27], [6.05, 0.1, 24.27], [3.14, -1.15, 24.47], [1.84, 2.14, 24.47], [3.74, 1.05, 25.81], [1.25, -0.07, 25.81], [13.52, 5.06, 0.0], [10.38, 6.9, 0.0], [6.41, 4.73, 0.39], [7.53, 7.23, 0.39], [8.62, 5.33, 1.73], [10.31, 1.65, 1.73], [11.56, 4.55, 1.92], [12.35, 7.41, 1.92], [9.46, 8.47, 1.95], [9.97, 7.96, 24.25], [8.91, 10.85, 24.27], [11.03, 5.08, 24.27], [8.13, 3.83, 24.47], [6.83, 7.12, 24.47], [8.72, 6.03, 25.81], [6.23, 4.91, 25.81], [1.51, -0.46, 3.41], [2.5, 2.45, 3.41], [4.49, -1.5, 3.42], [5.47, 1.49, 3.42], [8.5, 0.49, 3.42], [5.5, -3.48, 4.95], [3.51, 0.48, 4.98], [7.49, 2.48, 5.0], [6.5, -0.51, 5.0], [4.51, 3.48, 5.01], [1.53, -0.5, 6.58], [4.51, -1.5, 6.57], [2.53, 2.48, 6.57], [5.51, 1.48, 6.58], [8.51, 0.48, 6.57], [0.55, 1.48, 8.13], [3.54, 0.49, 8.19], [2.54, -2.5, 8.15], [6.52, -0.5, 8.16], [4.53, 3.46, 8.16], [1.56, -0.48, 9.76], [4.55, -1.5, 9.73], [5.54, 1.48, 9.76], [2.57, 2.5, 9.73], [8.53, 0.45, 9.71], [0.59, 1.51, 11.18], [3.6, 0.44, 11.5], [4.62, 3.39, 11.34], [6.43, -0.45, 11.3], [2.65, 2.52, 12.8], [3.5, 5.23, 12.74], [1.09, -0.01, 13.27], [4.72, -2.05, 13.04], [6.49, 1.96, 13.32], [3.38, -0.34, 14.31], [6.02, -0.11, 14.78], [4.7, 3.05, 14.77], [1.82, 1.92, 15.06], [-1.07, 1.1, 15.02], [6.86, 2.0, 16.46], [3.97, 1.04, 16.53], [2.96, 4.0, 16.51], [4.93, -1.94, 16.46], [0.96, -0.03, 16.5], [4.93, 3.0, 18.04], [5.95, 0.01, 18.03], [-1.04, 1.0, 18.07], [1.94, 1.99, 18.1], [2.95, -0.99, 18.03], [6.94, 2.0, 19.63], [2.96, 3.99, 19.64], [3.95, 1.0, 19.65], [4.95, -1.98, 19.63], [0.97, -0.0, 19.65], [4.96, 2.99, 21.19], [5.96, 0.01, 21.19], [3.97, 5.98, 21.2], [1.96, 1.99, 21.24], [2.98, -1.0, 21.23], [6.96, 2.01, 22.78], [2.98, 3.96, 22.78], [-0.01, 2.99, 22.78], [3.94, 0.98, 22.8], [1.02, 0.0, 22.79], [6.49, 4.52, 3.4], [7.48, 7.43, 3.41], [9.48, 3.48, 3.42], [10.45, 6.48, 3.42], [13.48, 5.47, 3.43], [10.48, 1.5, 4.96], [8.49, 5.46, 4.95], [12.47, 7.47, 5.0], [11.49, 4.47, 5.0], [9.49, 8.46, 5.01], [6.51, 4.48, 6.55], [9.5, 3.47, 6.56], [7.51, 7.46, 6.55], [10.49, 6.47, 6.57], [13.48, 5.47, 6.57], [5.51, 6.47, 8.1], [8.51, 5.46, 8.11], [7.52, 2.48, 8.13], [11.5, 4.47, 8.17], [9.52, 8.45, 8.17], [6.5, 4.47, 9.68], [9.54, 3.47, 9.71], [10.52, 6.46, 9.71], [7.53, 7.48, 9.68], [13.47, 5.43, 9.71], [5.52, 6.43, 11.13], [7.63, 2.55, 11.2], [8.41, 5.39, 11.17], [9.68, 8.29, 11.38], [11.38, 4.55, 11.41], [7.5, 7.68, 12.7], [8.5, 10.2, 12.7], [6.3, 4.94, 13.15], [9.55, 2.98, 13.1], [11.75, 7.08, 13.59], [9.23, 5.86, 13.49], [11.09, 4.82, 14.82], [9.76, 8.1, 14.83], [6.9, 6.87, 15.01], [4.01, 6.12, 15.03], [7.88, 3.93, 14.97], [11.9, 7.0, 16.46], [8.96, 5.98, 16.48], [7.92, 8.98, 16.49], [9.89, 3.01, 16.51], [5.93, 4.96, 16.48], [9.92, 7.98, 18.02], [10.93, 4.99, 18.03], [3.96, 6.0, 18.07], [6.94, 6.98, 18.07], [7.93, 3.99, 18.07], [11.93, 6.98, 19.62], [7.94, 8.97, 19.62], [8.94, 5.98, 19.63], [9.93, 2.99, 19.64], [5.96, 4.99, 19.64], [9.94, 7.97, 21.18], [10.94, 4.99, 21.19], [8.95, 10.96, 21.2], [6.95, 6.98, 21.23], [7.96, 3.98, 21.24], [11.95, 6.99, 22.77], [7.97, 8.94, 22.78], [4.97, 7.97, 22.78], [8.92, 5.97, 22.79], [6.01, 4.99, 22.79], [2.62, -2.43, 11.24]]}, "run_times": ["search for forms and paths on the learned potential PET-OMAD, 28 runs (163 to 165 atoms): 2 to 354 s each on 8 vCPUs (AMD EPYC, AMD EPYC 9755, Intel Xeon).", "search for forms and paths on the learned potential PET-OMAD, 4 runs (163 to 165 atoms): 20 to 4,028 s each on 16 vCPUs (AMD EPYC, AMD EPYC 9755).", "force constants on the learned potential PET-OMAD, from which DFT's optimiser starts, 38 runs (163 to 165 atoms): 23 to 282 s each on 8 vCPUs (AMD EPYC, AMD EPYC 9755, Intel Xeon).", "r²SCAN relaxations of forms, paths and saddles in the DFT code, 45 runs (163 to 165 atoms): 12 to 268 s each on one H100.", "r²SCAN single point, with a search for lower electronic states, in the DFT code, 29 runs (127 to 165 atoms): 32 to 59 s each on one H100.", "PBEsol stresses of the perfect crystal, for its lattice, in the DFT code (1 atoms): 5 s on 16 vCPUs (AMD EPYC).", "PBEsol single point, with a search for lower electronic states, in the DFT code, 13 runs (127 to 165 atoms): 22 to 37 s each on one H100.", "RPBE stresses of the perfect crystal, for its lattice, in the DFT code (1 atoms): 4 s on 16 vCPUs (AMD EPYC).", "RPBE single point, with a search for lower electronic states, in the DFT code, 14 runs (127 to 165 atoms): 16 to 35 s each on one H100.", "r²SCAN single point, with a search for lower electronic states, in the DFT code (164 atoms): 46 s on one H200.", "PBEsol single point, with a search for lower electronic states, in the DFT code (164 atoms): 25 s on one H200.", "search for forms and paths on the learned potential PET-MAD, 7 runs (127 to 129 atoms): 4 to 3,818 s each on 8 vCPUs (AMD EPYC, Intel Xeon).", "r²SCAN relaxations of forms, paths and saddles in the DFT code, 7 runs (127 to 128 atoms): 433 to 1,752 s each on 8 vCPUs (Intel Xeon).", "r²SCAN single point, with a search for lower electronic states, in the DFT code (128 atoms): 265 s on 16 vCPUs (AMD EPYC).", "PBEsol single point, with a search for lower electronic states, in the DFT code (128 atoms): 200 s on 16 vCPUs (AMD EPYC).", "RPBE single point, with a search for lower electronic states, in the DFT code (128 atoms): 136 s on 16 vCPUs (AMD EPYC)."]}